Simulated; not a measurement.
{"property": "how strain changes a point defect's energies", "host": "wurtzite GaN", "formula": "GaN", "defect": "F on a site of N", "symbol": "F_N", "method": "Plane-wave PAW DFT, in a supercell of 156 sites with one k-point away from Γ, Gaussian smearing of 0.01 eV and no symmetry, at 0 K and without vibrations, dispersion or spin–orbit coupling. Each charge starts from its own lowest site, structure and spin, which a search of many sites, rebonded shapes and random moves had found in r²SCAN and HSE06, without strain and with an older build. HSE06 relaxed the atoms to 0.005 eV/Å without strain, and to 0.01 at each strain of the series. DD-r²SCAN and r²SCAN each moved the atoms again, without strain. Each method has its own lattice and elastic constants, and its cutoff's middle is 510 eV in HSE06, 570 eV in DD-r²SCAN and 570 eV in r²SCAN. DD-r²SCAN is a dielectric-dependent global hybrid on r²SCAN, whose 18.4% of exact exchange is the inverse of r²SCAN's optical permittivity. G₀W₀ gives only the slope of the host's gap, on r²SCAN's orbitals and lattice and among 6×6×2 k-points, and warned that its gap or screening isn't converged. Each relaxed cell was searched for lower electronic states. A strained one starts from the unstrained structure and magnetic order, so another form may come lower under strain. Dipoles come from the stress less the perfect supercell's, averaged over the defect's own symmetry. Charged formation energies have Kumagai and Oba's correction, with r²SCAN's static permittivity and its slope in the strain. Their dipoles take the band edge's own slope, in place of the program's estimated offset.", "known_error": "Against measurements, and as a share of their mean size, HSE06 missed the volumes of 12 dopants in Si, Ge, GaAs and diamond by 20% on average, the pressure shifts of 16 levels in Si, Ge, GaAs and InP by 19%, and the traceless dipoles of 6 defects in Si and diamond by 26%, with every clear sign right. Most of those levels' shifts are largely the band's own. No other host was checked, and so no oxide or nitride.", "definitions": "Strain and stress are positive in tension. The conventional cell's a lies along x and its b in the plane of x and y, and tensors are listed as xx, yy, zz, yz, xz and xy. The elastic dipole is minus the formation energy's slope in the strain, with the atoms' chemical potentials fixed. The relaxation volume is that energy's slope in the pressure, where 1 Å³ is 6.24 meV/GPa. It's the crystal's change of volume at a fixed number of sites. An atom's listed neighbours are only its nearest, and may leave out bonds that are over about a tenth longer. A charged defect's values depend on where its electrons go, and have the Fermi level tied to the valence band's top unless they name the conduction band. Where a strain splits either edge, dipoles and slopes take its mean, while the series takes the highest valence state and the lowest conduction one. Under biaxial strain the crystal is a film on the named plane with a free face, and under uniaxial stress a bar along the named direction with free sides, both by linear elasticity. Slopes are for the printed orientation under each equivalent plane or direction. The series takes at each sign the one that lowers the energy most, as if the defect could turn. Each charge is oriented and turned by itself, so the difference of two charges' printed slopes needn't be a level's. The values hold only for the printed form and its copies under the host's symmetry. Any form on an unlike site or along an unlike bond (basal instead of along c, or the reverse) wasn't strained, though it can lie close in energy and have slopes of the other sign.", "notes": [], "host_crystal": {"space_group": "P6_3mc", "a_b_c_Å": {"HSE06": [3.185, 3.185, 5.178], "DD-r²SCAN": [3.171, 3.171, 5.157], "r²SCAN": [3.184, 3.184, 5.184]}, "volume_per_atom_Å3": {"HSE06": 11.37, "DD-r²SCAN": 11.23, "r²SCAN": 11.38}, "bulk_modulus_GPa": {"HSE06": 199, "DD-r²SCAN": 209, "r²SCAN": 196}, "elastic_constants_in_HSE06_GPa": {"C11": 368, "C12": 134, "C13": 96, "C33": 402, "C44": 101, "C66": 117}, "band_gap_eV": {"HSE06": 3.22, "DD-r²SCAN": 3.81, "r²SCAN": 2.37}, "gap_under_pressure_meV_per_GPa": {"HSE06": 38.6, "DD-r²SCAN": 37.6, "r²SCAN": 35.7, "G₀W₀": 46.2}, "dipole_to_add_per_unit_charge_for_the_conduction_band_in_HSE06_eV": [5.9, 5.9, 11.2, 0.0, 0.0, 0.0]}, "states": [{"charge": 2, "net_spin_μB": 0, "structure_in_HSE06": {"point_group_within_0.1_Å": "3m", "in_words": "One F has 4 Ga at 2.20 to 2.30 Å, and lies on a site of N, which in the perfect crystal has 4 neighbours at a mean 1.95 Å. The host's other largest moves are Ga by 0.33 Å.", "nearest_atoms_Å": ["F 0.00 0.00 0.00", "Ga 0.00 2.09 0.69", "Ga -1.81 -1.04 0.69", "Ga 1.81 -1.04 0.69", "Ga 0.00 0.00 -2.30"]}, "Bader_charges_and_volumes_in_HSE06": "F -0.84 e and 12.7 Å³; the perfect host's Ga +1.69 e and 9.1 Å³; the perfect host's N -1.69 e and 13.7 Å³", "elastic_dipole_eV": {"HSE06": [10.4, 10.4, 4.2, 0.0, 0.0, 0.0], "DD-r²SCAN": [10.4, 10.4, 3.9, 0.0, 0.0, 0.0], "r²SCAN": [10.7, 10.7, 4.1, 0.0, 0.0, 0.0]}, "relaxation_volume_Å3": {"HSE06": 6.7, "DD-r²SCAN": 6.3, "r²SCAN": 7.0}, "relaxation_volume_with_the_Fermi_level_at_the_conduction_band_Å3": {"HSE06": 19.1, "DD-r²SCAN": 18.4, "r²SCAN": 18.4}, "slopes_of_the_formation_energy": {"meV_per_%_of_biaxial_strain": {"(0 0 1)": {"HSE06": -188, "DD-r²SCAN": -189, "r²SCAN": -195}}, "meV_per_%_of_strain_under_uniaxial_stress": {"[1 0 0], [1 1 0], [0 1 0]": {"HSE06": -64, "DD-r²SCAN": -64, "r²SCAN": -66}}}}, {"charge": 0, "net_spin_μB": 0, "structure_in_HSE06": {"point_group_within_0.1_Å": "1", "in_words": "One F lies between the sites, with 2 Ga at 1.92 to 1.94 Å and 1 Ga at 2.27 Å. A site of N, which in the perfect crystal has 4 neighbours at a mean 1.95 Å, is empty, with 2 Ga at 1.83 to 1.85 Å and 2 Ga at 2.21 to 2.31 Å from its middle. The host's other largest moves are Ga by 0.36 Å.", "nearest_atoms_Å": ["F -0.17 0.37 -0.27", "Ga 0.34 -2.05 0.97", "Ga 1.73 0.34 0.97", "Ga 0.13 -0.34 -2.04", "Ga -1.63 0.70 0.96"]}, "Bader_charges_and_volumes_in_HSE06": "F -0.87 e and 10.6 Å³", "elastic_dipole_eV": {"HSE06": [7.3, 3.1, 11.1, -1.0, 1.7, -6.0], "DD-r²SCAN": [7.1, 3.0, 11.0, -1.1, 1.9, -6.2], "r²SCAN": [6.9, 3.0, 10.8, -0.9, 1.7, -5.9]}, "relaxation_volume_Å3": {"HSE06": 5.8, "DD-r²SCAN": 5.4, "r²SCAN": 5.6}, "slopes_of_the_formation_energy": {"meV_per_%_of_biaxial_strain": {"(0 0 1)": {"HSE06": -51, "DD-r²SCAN": -48, "r²SCAN": -49}}, "meV_per_%_of_strain_under_uniaxial_stress": {"[1 0 0]": {"HSE06": -45, "DD-r²SCAN": -44, "r²SCAN": -42}, "[1 1 0]": {"HSE06": 65, "DD-r²SCAN": 70, "r²SCAN": 64}, "[0 1 0]": {"HSE06": -71, "DD-r²SCAN": -74, "r²SCAN": -71}}}}], "levels": [{"transition": "(+2/0)", "above_the_valence_band_eV": {"HSE06": 2.7, "DD-r²SCAN": 2.94, "r²SCAN": 2.1}, "growth_of_its_distance_from_the_valence_band_meV_per_GPa": {"HSE06": -3, "DD-r²SCAN": -3, "r²SCAN": -4}, "growth_of_its_distance_from_the_conduction_band_meV_per_GPa": {"HSE06": 41, "DD-r²SCAN": 40, "r²SCAN": 40}}], "agreement_of_the_methods": "Each of the defect's volumes and slopes has 3 methods. Of the 11 that aren't close to zero, they agree on every sign, and their range is a median 7% of the largest size. They agree on the order of the charges' volumes.", "series_in_HSE06": {"hydrostatic_pressure": {"volume_change_%": [-1.5, 0.0, 1.5], "pressure_GPa": [3.09, 0.0, -2.88], "band_gap_eV": [3.341, 3.225, 3.11], "charge_+2": {"change_in_formation_energy_meV": [125, 0, -125], "the_same_at_the_conduction_band_meV": [357, 0, -355], "mean_distance_from_F_to_its_4_nearest_Ga_Å": [2.208, 2.225, 2.243]}, "charge_0": {"change_in_formation_energy_meV": [106, 0, -110], "mean_distance_from_F_to_its_2_nearest_Ga_Å": [1.928, 1.932, 1.936]}, "(+2/0)_above_the_valence_band_eV": [2.694, 2.704, 2.711]}, "biaxial_strain_on_(0 0 1)": {"strain_%": [-2.0, -1.0, 0.0, 1.0, 2.0], "stress_GPa": [-9.77, -4.71, 0.0, 4.37, 8.4], "volume_change_per_unit_strain": 1.52, "band_gap_eV": [3.321, 3.282, 3.225, 3.094, 2.944], "rise_of_the_valence_top_beyond_its_mean_slope_meV": [15, 4, 0, 62, 137], "charge_+2": {"change_in_formation_energy_meV": [381, 190, 0, -71, -128], "the_same_at_the_conduction_band_meV": [573, 304, 0, -333, -690], "mean_distance_from_F_to_its_4_nearest_Ga_Å": [2.193, 2.209, 2.225, 2.242, 2.26]}, "charge_0": {"change_in_formation_energy_meV": [14, 32, 0, -67, -162], "mean_distance_from_F_to_its_2_nearest_Ga_Å": [1.951, 1.93, 1.932, 1.939, 1.949]}, "(+2/0)_above_the_valence_band_eV": [2.52, 2.625, 2.704, 2.706, 2.687]}, "uniaxial_stress_along_[1 0 0]_unless_another_is_named": {"strain_%": [-1.0, 0.0, 1.0], "stress_GPa": [-3.15, 0.0, 3.02], "volume_change_per_unit_strain": 0.52, "band_gap_eV": [3.206, 3.225, 3.166], "rise_of_the_valence_top_beyond_its_mean_slope_meV": [39, 0, 36], "charge_+2": {"change_in_formation_energy_meV": [139, 0, 4], "the_same_at_the_conduction_band_meV": [101, 0, -114], "mean_distance_from_F_to_its_4_nearest_Ga_Å": [2.219, 2.225, 2.231]}, "charge_0": {"direction": ["[1 1 0]", null, "[0 1 0]"], "change_in_formation_energy_meV": [-72, 0, -75], "mean_distance_from_F_to_its_2_nearest_Ga_Å": [1.921, 1.932, 1.931]}, "(+2/0)_above_the_valence_band_eV": [2.598, 2.704, 2.665]}}, "run_times": ["HSE06 relaxation and search for lower states of the perfect supercell, in the DFT code (156 atoms): 30 s on one H200.", "HSE06 relaxation and search for lower states, in the DFT code (156 atoms): 28 s on one H200.", "HSE06 relaxations and searches for lower states under strain of the perfect supercell, in the DFT code, 4 runs (156 atoms): 46 to 88 s each on one H200.", "HSE06 relaxations and searches for lower states under strain, in the DFT code, 2 runs (156 atoms): 204 to 205 s each on one H200.", "HSE06 relaxation and search for lower states, in the DFT code (156 atoms): 29 s on one H100.", "HSE06 relaxations and searches for lower states under strain of the perfect supercell, in the DFT code (156 atoms): 52 s on one H100.", "DD-r²SCAN relaxation and search for lower states of the perfect supercell, in the DFT code (156 atoms): 40 s on one H200.", "DD-r²SCAN relaxation and search for lower states, in the DFT code (156 atoms): 43 s on one H200.", "DD-r²SCAN relaxation and search for lower states, in the DFT code (156 atoms): 41 s on one H100.", "r²SCAN relaxation and search for lower states of the perfect supercell, in the DFT code (156 atoms): 181 s on 8 vCPUs (AMD EPYC).", "r²SCAN relaxation and search for lower states, in the DFT code, 2 runs (156 atoms): 108 to 131 s each on 8 vCPUs (AMD EPYC)."]}